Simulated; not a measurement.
{"material": "Fm-3m SrTe(100) on I4₁/amd LuVO₄(110)", "family": "junctions of semiconductors and insulators", "design": {"substrate": "LuVO4", "film": "SrTe", "fit": 1}, "method": "One abrupt interface between two stoichiometric slabs in vacuum, at 0 K, with the film strained to the substrate. Indices are on the axes of each space group's standard setting. Each crystal was relaxed beforehand in r²SCAN+rVV10 in VASP. The learned potential PET-MAD ranked its faces and endings, and with D3 chose the arrangement, and but for magnetic metals and some other magnets set the film's thinning and inner displacements and each slab's far face, which DFT holds as they are. r²SCAN+rVV10 in our DFT code (PAW, 480 eV, dipole correction) relaxed up to 6 Å on each side of the interface, and the same atoms of each slab alone, for up to three pairs of endings. The values are those of the pair with the highest work of separation less the cost of its two cuts, which is the potential's less what the bare slabs gain in DFT. Band edges are those of the unstrained bulk crystals in HSE06, plus any spin–orbit shift from r²SCAN in VASP, lined up by the atoms' potentials in each slab's middle, and followed to the interface along any field there.", "check_against_measurements": {"summary": "The valence offsets were compared with published measurements on 103 pairs, whatever face was measured, and the conduction offsets on 40, many of them derived from measured gaps. They were 0.91 and 0.93 eV off (root mean square). Half of the valence offsets were within 0.38 eV, but 19 missed by over 1 eV, and the worst by 3.9 eV. Sorted afterwards, those with a face that is said to be made neutral by a partly filled plane, or with a warning of a field, did no better than predicting no change, and those with a gap of over 6 eV were about 1.2 eV off. The work and the dipole are unchecked. About a fifth of the library was added after this comparison: most of its magnets, ordered alloys and semimetals, every crystal of over 24 atoms, and those with Pr, Nd or a noble gas.", "properties": {"valence offset": {"bar": "missed, with a mean error in a change of 0.92 eV, against a bar of 0.35 and 1.76 for predicting no change", "least_change_taken_as_resolved": "0.95 eV"}, "conduction offset": {"bar": "missed, with a mean error in a change of 0.70 eV, against a bar of 0.35 and 1.42 for predicting no change", "least_change_taken_as_resolved": "0.95 eV"}}}, "known_limit": "Where our DFT code holds a lanthanide's 4f shell in the core, it uses pslibrary's PAW files with an added f projector. That projector was set by agreement with VASP, so a repeat in VASP isn't wholly independent. Our DFT code often warns that a k-mesh, which is shifted off Γ, lacks the crystal's symmetry. For 107 bulk crystals with that warning, the HSE06 gaps were within 0.1 eV of VASP's. Its effect on the slabs is untested.", "warnings": ["The 4f electrons of Lu are held in the core, as for a trivalent atom, by pslibrary's PAW files with an added f projector that was set by agreement with VASP.", "Nothing tests how far the two crystals would react in time, or whether this interface could be grown. Other faces, endings or oxygen contents can give very different values."], "caution": "Some of these results are doubtful; see the notes after them.", "substrate": {"formula": "LuVO4", "space_group": "I4_1/amd", "lattice_lengths_A": [6.945, 6.945, 6.195], "face": "(110)", "cells_in_the_ending": 1, "outer_planes_before_relaxing": "O₂, LuV at 0.9 Å, O₂ at 1.9 Å, O₂ at 2.5 Å", "on_the_relaxed_bare_face": "each element's outermost atom lies at a depth of 0.0 Å for O, 0.9 Å for V and 1.1 Å for Lu", "hse06_gap_eV": 4.42, "r2scan_rvv10_gap_without_spin_orbit_coupling_eV": 3.26, "spin_orbit_coupling_included": true, "bare_ionisation_energy_eV": 8.89, "bare_electron_affinity_eV": 4.47}, "film": {"formula": "SrTe", "space_group": "Fm-3m", "lattice_lengths_A": [6.679, 6.679, 6.679], "face": "(100)", "cells_in_the_ending": 1, "outer_planes_before_relaxing": "SrTe, SrTe at 3.3 Å", "on_the_relaxed_bare_face": "each element's outermost atom lies at a depth of 0.0 Å for Te and 0.1 Å for Sr", "note": "The lattice lengths are the unstrained crystal's, and the bare levels the strained film's.", "hse06_gap_eV": 2.2, "r2scan_rvv10_gap_without_spin_orbit_coupling_eV": 2.1, "spin_orbit_coupling_included": true, "bare_ionisation_energy_eV": 4.64, "bare_electron_affinity_eV": 2.44}, "fit": "4 cells of SrTe(100) on 3 of LuVO₄(110), with [01-1] along [1-10], in 91.3 Å² and 192 atoms; the film is strained by +4.0% and −1.6% in the plane and −0.1% along its normal", "values": {"valence_offset_eV": 3.93, "conduction_offset_eV": 1.71, "work_of_separation_J_per_m2": 0.46, "shortest_distance_across_A": 2.53, "interface_dipole_eV": -0.32, "alignment": "staggered (type II), with the lower conduction edge in LuVO₄ and the higher valence edge in SrTe"}, "standard_errors": {"valence_offset_eV": 0.2, "conduction_offset_eV": 0.2, "interface_dipole_eV": 0.2}, "definitions": {"valence_offset_eV": "The film's valence edge less the substrate's.", "conduction_offset_eV": "The film's conduction edge less the substrate's.", "work_of_separation_J_per_m2": "The energy to part the interface into two relaxed slabs, with the film still strained.", "shortest_distance_across_A": "The shortest distance between an atom of the substrate and one of the film.", "interface_dipole_eV": "How far joining raises the film's levels against the substrate's, from where a common vacuum level puts them.", "standard_errors": "Rough allowances for tied endings, a field in a slab, charge in r²SCAN's bands or a semimetal's gap on the k-mesh. They aren't statistical, and leave out the method's own error."}, "search": ["the learned potential PET-MAD, with D3's dispersion, relaxed 32 placings, and has a work of separation of 0.54 J/m² for this one", "LuVO₄ ends, before relaxing and in one cell of its face, in O₂, LuV at 0.9 Å, O₂ at 1.9 Å, O₂ at 2.5 Å", "SrTe ends, before relaxing and in one cell of its face, in SrTe, SrTe at 3.3 Å"], "other_endings": [], "bonding": "shortest distance across 2.53 Å (Sr–O, the film's atom first); contacts within 1.17 times their covalent radii and 0.7 Å of both atoms' shortest: Sr–O 5.5 per nm² at 2.53–2.96 Å, Te–Lu 1.1 per nm² at 3.74 Å", "structure": {"cell_A": [[-8.308, 5.24, 0.0], [-0.803, -10.479, 0.0], [0.0, 0.0, 51.84]], "symbols": "O O Lu V O O O O Lu V O O O O Lu V O O O O Lu V O O O O Lu V O O O O Lu V O O O O Lu V O O O O Lu V O O O O Lu V O O O O Lu V O O O O Lu V O O O O Lu V O O O O Lu V O O O O Lu V O O O O Lu V O O O O Lu V O O O O Lu V O O O O Lu V O O O O Lu V O O O O Lu V O O O O Lu V O O O O Lu V O O O O Lu V O O O O Lu V O O Sr Te Sr Te Sr Te Sr Te Sr Te Sr Te Sr Te Sr Te Sr Te Sr Te Sr Te Sr Te Sr Te Sr Te Sr Te Sr Te Sr Te Sr Te Sr Te Sr Te Sr Te Sr Te Sr Te Sr Te", "substrate_atoms": 144, "positions_from_the_learned_potential_A": [[-7.12, 1.16, 6.7], [-4.49, -1.16, 6.69], [-0.4, -5.24, 7.81], [-4.55, -2.62, 7.55], [-8.48, 2.28, 8.51], [-3.14, -2.27, 8.52], [-1.92, -4.82, 9.27], [-1.38, -0.41, 9.27], [-1.65, -2.62, 10.12], [-3.3, -5.24, 10.18], [-3.5, -3.84, 11.1], [-8.1, 3.83, 11.09], [-2.7, -1.41, 11.72], [-0.6, -3.83, 11.72], [-4.56, -2.62, 12.65], [-0.4, -5.24, 12.65], [-4.27, -0.43, 13.58], [-7.34, 0.43, 13.58], [-0.28, -2.19, 14.18], [-3.02, -3.05, 14.18], [-3.3, -5.24, 15.1], [-1.65, -2.62, 15.1], [-1.85, -1.2, 16.03], [-1.45, -4.04, 16.03], [-6.86, 1.2, 16.63], [-4.75, -1.2, 16.63], [-8.71, 0.0, 17.56], [-4.56, -2.62, 17.56], [-8.42, 2.19, 18.49], [-3.19, -2.19, 18.49], [-1.94, -4.81, 19.09], [-1.37, -0.43, 19.09], [-1.65, -2.62, 20.02], [-3.3, -5.24, 20.02], [-3.5, -3.84, 20.98], [-8.11, 3.83, 20.97], [-2.76, -1.38, 21.53], [-0.61, -3.83, 21.62], [-4.53, -2.58, 22.5], [-0.45, -5.25, 22.54], [-4.38, -0.29, 23.34], [-7.4, 0.38, 23.49], [-0.28, -2.34, 24.21], [-2.98, -2.37, 24.15], [-3.35, -5.5, 24.95], [-1.7, -2.49, 25.21], [-1.35, -1.04, 26.13], [-2.17, -3.99, 26.03], [-2.12, -9.32, 6.7], [-6.99, 4.08, 6.69], [-2.9, 0.0, 7.81], [-7.06, 2.62, 7.55], [-3.48, -8.2, 8.51], [-5.64, 2.97, 8.52], [-4.43, 0.42, 9.27], [-4.69, -5.65, 9.27], [-4.96, -7.86, 10.12], [-5.8, -0.0, 10.18], [-6.0, 1.4, 11.1], [-3.1, -6.65, 11.09], [-6.0, -6.65, 11.72], [-3.1, 1.41, 11.72], [-7.06, 2.62, 12.65], [-2.9, 0.0, 12.65], [-7.58, -5.67, 13.58], [-1.54, 0.43, 13.58], [-3.59, -7.43, 14.18], [-5.52, 2.19, 14.18], [-5.81, 0.0, 15.1], [-4.96, -7.86, 15.1], [-5.16, -6.44, 16.03], [-3.95, 1.2, 16.03], [-1.85, -9.28, 16.63], [-7.26, 4.04, 16.63], [-2.9, 0.0, 17.56], [-7.06, 2.62, 17.56], [-3.42, -8.29, 18.49], [-5.69, 3.05, 18.49], [-4.44, 0.43, 19.09], [-4.67, -5.67, 19.09], [-4.15, 2.62, 20.02], [-5.81, 0.0, 20.02], [-6.01, 1.41, 20.97], [-3.09, -6.65, 20.95], [-5.9, -6.65, 21.65], [-3.08, 1.42, 21.55], [-7.1, 2.6, 22.52], [-2.94, 0.01, 22.48], [-7.54, -5.73, 23.4], [-1.54, 0.41, 23.39], [-3.57, -7.61, 24.15], [-5.61, 2.18, 24.11], [-5.85, -0.07, 24.91], [-4.22, 2.5, 25.05], [-5.07, -6.56, 25.96], [-4.33, 1.15, 26.07], [-4.62, -4.08, 6.7], [-1.98, -6.4, 6.69], [-6.21, -5.24, 7.81], [-2.05, -7.86, 7.55], [-5.98, -2.96, 8.51], [-0.64, -7.51, 8.52], [-7.73, -4.82, 9.27], [-7.19, -0.41, 9.27], [-7.46, -2.62, 10.12], [-9.11, -5.24, 10.18], [-1.0, -9.08, 11.1], [-5.6, -1.41, 11.09], [-8.51, -1.41, 11.72], [-6.41, -3.83, 11.72], [-2.05, -7.86, 12.65], [-6.21, -5.24, 12.65], [-1.77, -5.67, 13.58], [-4.84, -4.81, 13.58], [-6.09, -2.19, 14.18], [-8.83, -3.05, 14.18], [-9.11, -5.24, 15.1], [-7.46, -2.62, 15.1], [-7.66, -1.2, 16.03], [-7.26, -4.04, 16.03], [-4.36, -4.04, 16.63], [-2.25, -6.44, 16.63], [-6.21, -5.24, 17.56], [-2.05, -7.86, 17.56], [-5.92, -3.05, 18.49], [-0.69, -7.43, 18.49], [-7.74, -4.81, 19.09], [-7.17, -0.43, 19.09], [-7.46, -2.62, 20.02], [-9.11, -5.24, 20.02], [-0.98, -9.07, 20.96], [-5.63, -1.42, 20.95], [-8.53, -1.4, 21.61], [-6.37, -3.88, 21.61], [-2.07, -7.88, 22.47], [-6.12, -5.25, 22.55], [-1.85, -5.66, 23.43], [-4.75, -4.75, 23.52], [-6.08, -2.25, 24.08], [-8.9, -2.95, 24.13], [-9.09, -5.23, 24.77], [-7.47, -2.65, 25.04], [-7.35, -1.28, 26.08], [-7.44, -4.13, 25.83], [-2.1, -7.61, 45.02], [-7.1, -1.71, 45.15], [-7.09, -1.71, 41.82], [-2.1, -7.6, 41.78], [-2.11, -7.61, 38.48], [-7.1, -1.71, 38.48], [-7.1, -1.71, 35.15], [-2.11, -7.61, 35.15], [-2.12, -7.6, 31.71], [-7.15, -1.7, 31.89], [-7.13, -1.75, 28.54], [-2.12, -7.58, 28.23], [-6.26, -4.99, 45.02], [-2.94, -4.33, 45.15], [-2.94, -4.33, 41.82], [-6.26, -4.98, 41.78], [-6.26, -4.99, 38.48], [-2.94, -4.33, 38.48], [-2.94, -4.33, 35.15], [-6.26, -4.99, 35.15], [-6.25, -4.99, 31.82], [-2.9, -4.33, 31.88], [-2.87, -4.24, 28.53], [-6.23, -4.99, 28.67], [-3.78, -1.06, 45.02], [-0.47, -0.4, 45.15], [-0.46, -0.4, 41.82], [-3.78, -1.05, 41.78], [-3.78, -1.06, 38.48], [-0.46, -0.4, 38.48], [-0.46, -0.4, 35.15], [-3.78, -1.06, 35.15], [-3.82, -1.07, 31.78], [-0.5, -0.39, 31.86], [-0.55, -0.48, 28.52], [-3.88, -1.09, 28.54], [-7.93, 1.56, 45.02], [-4.62, 2.22, 45.15], [-4.61, 2.22, 41.82], [-7.93, 1.57, 41.78], [-7.93, 1.56, 38.48], [-4.62, 2.22, 38.48], [-4.62, 2.22, 35.15], [-7.93, 1.56, 35.15], [-7.9, 1.57, 31.76], [-4.59, 2.21, 31.86], [-4.59, 2.27, 28.44], [-7.84, 1.57, 28.49]], "relaxed_positions_A": [[-7.12, 1.16, 6.7], [-4.49, -1.16, 6.69], [-0.4, -5.24, 7.81], [-4.55, -2.62, 7.55], [-8.48, 2.28, 8.51], [-3.14, -2.27, 8.52], [-1.92, -4.82, 9.27], [-1.38, -0.41, 9.27], [-1.65, -2.62, 10.12], [-3.3, -5.24, 10.18], [-3.5, -3.84, 11.1], [-8.1, 3.83, 11.09], [-2.7, -1.41, 11.72], [-0.6, -3.83, 11.72], [-4.56, -2.62, 12.65], [-0.4, -5.24, 12.65], [-4.27, -0.43, 13.58], [-7.34, 0.43, 13.58], [-0.28, -2.19, 14.18], [-3.02, -3.05, 14.18], [-3.3, -5.24, 15.1], [-1.65, -2.62, 15.1], [-1.85, -1.2, 16.03], [-1.45, -4.04, 16.03], [-6.86, 1.2, 16.63], [-4.75, -1.2, 16.63], [-8.71, 0.0, 17.56], [-4.56, -2.62, 17.56], [-8.42, 2.19, 18.49], [-3.19, -2.19, 18.49], [-1.94, -4.81, 19.09], [-1.37, -0.43, 19.09], [-1.65, -2.62, 20.02], [-3.3, -5.24, 20.02], [-3.49, -3.83, 20.96], [-8.12, 3.82, 20.95], [-2.78, -1.38, 21.47], [-0.62, -3.82, 21.57], [-4.53, -2.58, 22.48], [-0.47, -5.25, 22.49], [-4.39, -0.3, 23.28], [-7.41, 0.37, 23.43], [-0.28, -2.32, 24.12], [-2.97, -2.34, 24.04], [-3.34, -5.56, 24.94], [-1.7, -2.48, 25.12], [-1.34, -1.02, 26.02], [-2.19, -3.98, 25.91], [-2.12, -9.32, 6.7], [-6.99, 4.08, 6.69], [-2.9, 0.0, 7.81], [-7.06, 2.62, 7.55], [-3.48, -8.2, 8.51], [-5.64, 2.97, 8.52], [-4.43, 0.42, 9.27], [-4.69, -5.65, 9.27], [-4.96, -7.86, 10.12], [-5.8, -0.0, 10.18], [-6.0, 1.4, 11.1], [-3.1, -6.65, 11.09], [-6.0, -6.65, 11.72], [-3.1, 1.41, 11.72], [-7.06, 2.62, 12.65], [-2.9, 0.0, 12.65], [-7.58, -5.67, 13.58], [-1.54, 0.43, 13.58], [-3.59, -7.43, 14.18], [-5.52, 2.19, 14.18], [-5.81, 0.0, 15.1], [-4.96, -7.86, 15.1], [-5.16, -6.44, 16.03], [-3.95, 1.2, 16.03], [-1.85, -9.28, 16.63], [-7.26, 4.04, 16.63], [-2.9, 0.0, 17.56], [-7.06, 2.62, 17.56], [-3.42, -8.29, 18.49], [-5.69, 3.05, 18.49], [-4.44, 0.43, 19.09], [-4.67, -5.67, 19.09], [-4.15, 2.62, 20.02], [-5.81, 0.0, 20.02], [-6.01, 1.42, 20.94], [-3.1, -6.66, 20.93], [-5.9, -6.65, 21.59], [-3.07, 1.41, 21.5], [-7.11, 2.59, 22.5], [-2.94, 0.0, 22.44], [-7.54, -5.75, 23.34], [-1.53, 0.42, 23.33], [-3.58, -7.61, 24.06], [-5.62, 2.14, 24.01], [-5.85, -0.07, 24.85], [-4.23, 2.48, 24.95], [-5.11, -6.59, 25.85], [-4.34, 1.12, 25.97], [-4.62, -4.08, 6.7], [-1.98, -6.4, 6.69], [-6.21, -5.24, 7.81], [-2.05, -7.86, 7.55], [-5.98, -2.96, 8.51], [-0.64, -7.51, 8.52], [-7.73, -4.82, 9.27], [-7.19, -0.41, 9.27], [-7.46, -2.62, 10.12], [-9.11, -5.24, 10.18], [-1.0, -9.08, 11.1], [-5.6, -1.41, 11.09], [-8.51, -1.41, 11.72], [-6.41, -3.83, 11.72], [-2.05, -7.86, 12.65], [-6.21, -5.24, 12.65], [-1.77, -5.67, 13.58], [-4.84, -4.81, 13.58], [-6.09, -2.19, 14.18], [-8.83, -3.05, 14.18], [-9.11, -5.24, 15.1], [-7.46, -2.62, 15.1], [-7.66, -1.2, 16.03], [-7.26, -4.04, 16.03], [-4.36, -4.04, 16.63], [-2.25, -6.44, 16.63], [-6.21, -5.24, 17.56], [-2.05, -7.86, 17.56], [-5.92, -3.05, 18.49], [-0.69, -7.43, 18.49], [-7.74, -4.81, 19.09], [-7.17, -0.43, 19.09], [-7.46, -2.62, 20.02], [-9.11, -5.24, 20.02], [-0.97, -9.06, 20.94], [-5.64, -1.44, 20.94], [-8.55, -1.4, 21.54], [-6.36, -3.87, 21.57], [-2.08, -7.88, 22.46], [-6.11, -5.26, 22.52], [-1.86, -5.69, 23.4], [-4.74, -4.76, 23.48], [-6.06, -2.23, 24.01], [-8.88, -2.98, 24.01], [-9.07, -5.21, 24.7], [-7.45, -2.66, 24.96], [-7.34, -1.29, 25.99], [-7.43, -4.14, 25.73], [-2.11, -7.58, 44.94], [-7.1, -1.68, 45.06], [-7.09, -1.68, 41.74], [-2.11, -7.57, 41.69], [-2.11, -7.58, 38.4], [-7.1, -1.68, 38.4], [-7.1, -1.68, 35.06], [-2.11, -7.58, 35.06], [-2.13, -7.57, 31.71], [-7.16, -1.68, 31.78], [-7.15, -1.71, 28.47], [-2.14, -7.5, 27.89], [-6.26, -4.96, 44.94], [-2.95, -4.3, 45.06], [-2.94, -4.3, 41.74], [-6.26, -4.95, 41.69], [-6.26, -4.96, 38.4], [-2.95, -4.3, 38.4], [-2.95, -4.3, 35.06], [-6.26, -4.96, 35.06], [-6.25, -4.96, 31.78], [-2.89, -4.31, 31.76], [-2.84, -4.2, 28.48], [-6.21, -4.93, 28.58], [-3.78, -1.03, 44.94], [-0.47, -0.37, 45.06], [-0.46, -0.37, 41.74], [-3.78, -1.02, 41.69], [-3.78, -1.03, 38.4], [-0.47, -0.37, 38.4], [-0.47, -0.37, 35.06], [-3.78, -1.03, 35.06], [-3.83, -1.04, 31.73], [-0.5, -0.36, 31.73], [-0.58, -0.43, 28.45], [-3.91, -1.08, 28.45], [-7.94, 1.59, 44.94], [-4.62, 2.25, 45.06], [-4.62, 2.25, 41.74], [-7.94, 1.6, 41.69], [-7.94, 1.59, 38.4], [-4.62, 2.25, 38.4], [-4.62, 2.25, 35.06], [-7.94, 1.59, 35.06], [-7.89, 1.61, 31.7], [-4.58, 2.24, 31.73], [-4.58, 2.3, 28.33], [-7.82, 1.64, 28.32]], "largest_force_eV_per_A": 0.045}, "notes_on_the_results": {"warnings": ["In r²SCAN's narrower gaps the two crystals' bands overlap, so charge that passes between them may make the offsets too small."]}, "run_times": ["structure search with the learned potential PET-MAD and D3 (192 atoms): 282 s on 16 vCPUs (Intel Xeon).", "r²SCAN+rVV10 potentials and edges of a bulk crystal in our DFT code (12 atoms): 6 s on 16 vCPUs (AMD EPYC).", "HSE06 band edges of a bulk crystal in our DFT code (12 atoms): 53 s on 16 vCPUs (AMD EPYC).", "r²SCAN+rVV10 potentials and edges of a bulk crystal in our DFT code (2 atoms): 7 s on 16 vCPUs (AMD EPYC).", "HSE06 band edges of a bulk crystal in our DFT code (2 atoms): 7 s on 16 vCPUs (AMD EPYC).", "r²SCAN+rVV10 relaxation of a slab in our DFT code, 2 runs (144 to 192 atoms): 557 to 2,961 s each on 16 vCPUs (AMD EPYC).", "r²SCAN+rVV10 single point of a slab in our DFT code, 2 runs (144 to 192 atoms): 568 to 1,723 s each on 16 vCPUs (Intel Xeon).", "r²SCAN+rVV10 relaxation of a slab in our DFT code (48 atoms): 27 s on 16 vCPUs (AMD EPYC).", "r²SCAN+rVV10 single point of a slab in our DFT code (48 atoms): 27 s on 16 vCPUs (AMD EPYC)."]}